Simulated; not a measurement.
{"formula": "SrAs4", "space_group": "P4_12_12", "property": "effective masses", "method": {"name": "r²SCAN+rVV10 without spin–orbit coupling or phonons, as the bare bands' conductivity masses, averaged over each edge's carriers at 300 K", "program": "The DFT code and BoltzTraP2 26.3.1", "known_error": "In our tests against HSE06 with spin–orbit coupling, r²SCAN's mean masses were 8% off for the electrons of 12 semiconductors and 13% off for the holes of nine, which were mostly too light."}, "notes": ["A carrier's mass is the harmonic mean over directions.", "The distance to the next band is the least at one k-point, among the states within 0.1 eV of the edge.", "Coordinates of k are in the reciprocal axes of the conventional cell."], "caution": "The crystal's structure or ground state is in some doubt; see the notes after the results.", "structure": {"cell": {"a": 5.865, "c": 17.14}, "sites": [["Sr", "4a", 0.2235, 0.2235, 0], ["As", "8b", 0.0233, 0.0776, 0.6203], ["As", "8b", 0.0984, 0.6811, 0.8013]], "relaxed_in": "r²SCAN+rVV10", "starting_structure": "a guess, made by putting other elements into another crystal's structure, and relaxing or resizing it with learned potentials"}, "values": {"electron_mass_mₑ": 0.73, "electron_masses_by_direction_mₑ": {"in the ab plane": 0.88, "along c": 0.55}, "electron_density_of_states_mass_mₑ": 1.9, "effective_density_of_conduction_states_at_300_K_per_cm3": 6.5e+19, "conduction_bottom_at": "near k = (0.12, 0.1, 0)", "distance_to_the_next_conduction_band_eV": 0.2, "hole_mass_mₑ": 1.9, "hole_masses_by_direction_mₑ": {"in the ab plane": 1.7, "along c": 2.4}, "hole_density_of_states_mass_mₑ": 3.9, "effective_density_of_valence_states_at_300_K_per_cm3": 2e+20, "valence_top_at": "near k = (0.28, 0.28, 0.08)", "distance_to_the_next_valence_band_eV": 0.0}, "ground_state": {"method": "r²SCAN+rVV10", "program": "dft", "energy_above_hull_meV_per_atom": 112, "magnetic_order": "none"}, "notes_on_the_results": {"notes": ["The remaining notes are on the crystal's structure and ground state.", "At its size, the gap in r²SCAN+rVV10 is typically 20 to 40% too narrow, by our tests, and can be under half the real one."]}, "run_times": {"this_property": ["r²SCAN+rVV10 single point with band energies, 6 runs (20 atoms, 16 k-points): from 17 s (bands at 18 k-points) to 2.5 min (bands at 320 k-points) on 16 vCPUs, summing to 8.2 min.", "r²SCAN+rVV10 single point with band energies (20 atoms, 16 k-points, bands at 2 k-points): 14 s on 4 vCPUs (AMD EPYC).", "BoltzTraP2, band interpolation and Boltzmann transport (20 atoms, 12 bands, 498 irreducible k-points): 8 s on 4 vCPUs (AMD EPYC).", "Together these used 2.2 vCPU-hours."]}}